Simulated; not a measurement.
{"series": "Pairs of N on a site of O with a defect on a site of O in α-Al2O3, at the charge 0", "what_changes": "the partner", "about": "These values are gathered from the members' own records, and the series may have further members that aren't given here. A pair of members is compared in the methods that have both. The methods disagree on it if two put it in opposite orders, each by more than any stated margin, and it's otherwise too close to tell if one is within that margin. Signs are counted likewise. A percentage is null where the mean size is within the margin. Agreement between methods doesn't show that they're right.", "quantities": [{"quantity": "the relaxation volume, in Å³", "methods_and_checks": ["Plane-wave PAW DFT, from supercells' stresses, with each method on its own lattice. Against measurements, and as a share of their mean size, HSE06 missed the volumes of 12 dopants in Si, Ge, GaAs and diamond by 20% on average, the pressure shifts of 16 levels in Si, Ge, GaAs and InP by 19%, and the traceless dipoles of 6 defects in Si and diamond by 26%, with every clear sign right. Most of those levels' shifts are largely the band's own. No other host was checked, and so no oxide or nitride."], "members": [{"member": "C on a site of O", "HSE06": 6.6, "DD-r²SCAN": 6.5, "r²SCAN": 6.6}, {"member": "Cl on a site of O", "HSE06": 13.8, "DD-r²SCAN": 13.8, "r²SCAN": 14.0}, {"member": "F on a site of O", "HSE06": 4.0, "DD-r²SCAN": 3.8, "r²SCAN": 3.9}, {"member": "N on a site of O", "HSE06": 3.9, "DD-r²SCAN": 3.8, "r²SCAN": 4.0}, {"member": "a vacancy of O", "HSE06": 2.6, "DD-r²SCAN": 2.6, "r²SCAN": 2.6}], "agreement": {"margin": 0.7, "all methods": {"on_each_member's_sign": {"agree": 5, "disagree": 0}, "on_each_pair's_order": {"agree": 9, "disagree": 0, "too_close_to_tell": 1}}, "DD-r²SCAN against HSE06": {"on_each_member's_sign": {"agree": 5, "disagree": 0}, "on_each_pair's_order": {"agree": 9, "disagree": 0, "too_close_to_tell": 1}, "mean_difference": -0.08, "mean_absolute_difference_as_percent_of_the_mean_size": 1.3, "mean_absolute_difference_in_changes_between_members_as_percent_of_their_mean_size": 2.0}, "r²SCAN against HSE06": {"on_each_member's_sign": {"agree": 5, "disagree": 0}, "on_each_pair's_order": {"agree": 9, "disagree": 0, "too_close_to_tell": 1}, "mean_difference": 0.04, "mean_absolute_difference_as_percent_of_the_mean_size": 1.3, "mean_absolute_difference_in_changes_between_members_as_percent_of_their_mean_size": 2.8}}}]}